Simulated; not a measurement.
{"material": "Pm-3m YMg(111) on P-3c1 Mg₄Ta₂O₉(0001)", "family": "metals on semiconductors and insulators", "design": {"substrate": "Mg4Ta2O9", "film": "YMg", "fit": 1}, "method": "One abrupt interface between two stoichiometric slabs in vacuum, at 0 K, with the film strained to the substrate. Indices are on the axes of each space group's standard setting. Each crystal was relaxed beforehand in r²SCAN+rVV10 in VASP. The learned potential PET-MAD ranked its faces and endings, and with D3 chose the arrangement, and but for magnetic metals and some other magnets set the film's thinning and inner displacements and each slab's far face, which DFT holds as they are. r²SCAN+rVV10 in our DFT code (PAW, 480 eV, dipole correction) relaxed up to 6 Å on each side of the interface, and the same atoms of each slab alone, for up to three pairs of endings. The values are those of the pair with the highest work of separation less the cost of its two cuts, which is the potential's less what the bare slabs gain in DFT. Band edges are those of the unstrained bulk crystals in HSE06, plus any spin–orbit shift from r²SCAN in VASP, lined up by the atoms' potentials in each slab's middle, and followed to the interface along any field there.", "check_against_measurements": {"summary": "The barriers were compared with published measurements on 249 pairs, whatever face was measured and with a pair's two barriers related by its measured gap, and were 0.45 eV off for electrons and 0.53 for holes (root mean square), with the largest misses on wide gaps. Their differences between two substrates under one metal beat predicting none, though for electrons only narrowly without the gaps of over 5 eV, but those between two metals on one substrate didn't: they were 0.44 eV off against 0.38, though 70% of those measured at 0.2 eV or more had the right sign. The works were compared with those of 62 pairs, mostly from liquid drops on ceramics or glass and then raised by 28% (the median by which the solid metals' calculated surface energies exceed their liquids' measured surface tensions), and were 0.76 J/m² too high on average, most of all on nitrides, SiC and diamond, and their differences were worse than predicting none (1.04 against 0.54 J/m²). The dipole is unchecked. Where two metals' barriers were calculated to differ by 0.65 eV or more, the measured difference was typically a third of that, so a ranking of metals is the calculation's, and may not hold in real contacts. The 25 electron barriers that were calculated at 0.6 eV or less, with 1.5 eV or more for holes, were 0.5 eV too low on average. About a fifth of the library was added after this comparison: most of its magnets, ordered alloys and semimetals, every crystal of over 24 atoms, and those with Pr, Nd or a noble gas. Eleven electron barriers with those metals, seven of them Cr's, were then 0.77 eV off, or 0.43 without Cr on BN, which was 2.2 eV too low. Three more were stopped unfinished.", "properties": {"electron barrier": {"bar": "missed, with an error in a change of substrate of 0.63 eV, against a bar of 0.40 and 1.31 for predicting no change", "least_change_taken_as_resolved": "0.65 eV"}, "hole barrier": {"bar": "missed, with an error in a change of substrate of 0.80 eV, against a bar of 0.40 and 1.71 for predicting no change", "least_change_taken_as_resolved": "0.8 eV"}}, "failed": {"a barrier's change between two metals on one substrate": "an error of 0.44 eV, against a bar of 0.40 and 0.38 for predicting no change", "work of separation": "an error in a change of 1.04 J/m², against a bar of 0.45 and 0.54 for predicting no change"}}, "known_limit": "Against measurements of liquid metals on crystals with a gap, this method's works of separation did worse than predicting no change. They are those of ideal, clean faces, and can be many times the measured ones, above all on diamond, SiC and nitrides.", "warnings": ["Only those faces of Mg₄Ta₂O₉ that have small cells were tried, so it may have one of lower energy.", "Nothing tests how far the two crystals would react in time, or whether this interface could be grown. Other faces, endings or oxygen contents can give very different values."], "substrate": {"formula": "Mg4Ta2O9", "space_group": "P-3c1", "lattice_lengths_A": [5.135, 5.135, 13.96], "face": "(0001)", "cells_in_the_ending": 1, "outer_planes_before_relaxing": "Mg, O₃ at 1.0 Å, Ta at 1.8 Å, Mg at 2.4 Å", "on_the_relaxed_bare_face": "each element's outermost atom lies at a depth of 0.0 Å for Mg, 0.3 Å for O and 1.2 Å for Ta", "hse06_gap_eV": 5.89, "r2scan_rvv10_gap_without_spin_orbit_coupling_eV": 4.82, "spin_orbit_coupling_included": true, "bare_ionisation_energy_eV": 6.44, "bare_electron_affinity_eV": 0.55}, "film": {"formula": "YMg", "space_group": "Pm-3m", "lattice_lengths_A": [3.802, 3.802, 3.802], "face": "(111)", "cells_in_the_ending": 1, "outer_planes_before_relaxing": "Y, Mg at 1.1 Å, Y at 2.2 Å", "on_the_relaxed_bare_face": "each element's outermost atom lies at a depth of 0.0 Å for Y and 1.2 Å for Mg", "note": "The lattice lengths are the unstrained crystal's, and the bare levels the strained film's.", "bare_work_function_eV": 2.6}, "fit": "1 cell of YMg(111) on 1 of Mg₄Ta₂O₉(0001), with [1-10] along [11-20], in 22.8 Å² and 57 atoms; the film is strained by −4.5% and −4.5% in the plane and +1.4% along its normal", "values": {"electron_barrier_eV": 0.65, "hole_barrier_eV": 5.24, "work_of_separation_J_per_m2": 2.37, "shortest_distance_across_A": 2.43, "interface_dipole_eV": 1.4}, "standard_errors": {}, "definitions": {"electron_barrier_eV": "The substrate's conduction edge less the Fermi level.", "hole_barrier_eV": "The Fermi level less the substrate's valence edge.", "work_of_separation_J_per_m2": "The energy to part the interface into two relaxed slabs, with the film still strained.", "shortest_distance_across_A": "The shortest distance between an atom of the substrate and one of the film.", "interface_dipole_eV": "How far joining raises the film's levels against the substrate's, from where a common vacuum level puts them."}, "search": ["the learned potential PET-MAD, with D3's dispersion, relaxed 32 placings of 2 pairs of endings, and has a work of separation of 2.32 J/m² for this one", "Mg₄Ta₂O₉ ends, before relaxing and in one cell of its face, in Mg, O₃ at 1.0 Å, Ta at 1.8 Å, Mg at 2.4 Å", "YMg ends, before relaxing and in one cell of its face, in Y, Mg at 1.1 Å, Y at 2.2 Å"], "other_endings": ["in the same DFT with YMg ending in Mg, Y at 1.1 Å, Mg at 2.2 Å, which ranks 0.52 J/m² behind: electron barrier 0.34 eV, hole barrier 5.55 eV, dipole +2.87 eV and work of separation 1.84 J/m², with a bare work function of 3.76 eV for YMg and Mg–O nearest across (its joined cell's furthest atom, of Y, moved 0.21 Å; less sure, for charge in r²SCAN's own bands)"], "bonding": "shortest distance across 2.43 Å (Y–O, the film's atom first); contacts within 1.17 times their covalent radii and 0.7 Å of both atoms' shortest: Y–O 13.1 per nm² at 2.43–2.44 Å, Y–Mg 17.5 per nm² at 3.12–3.38 Å", "structure": {"cell_A": [[5.135, 0.0, 0.0], [-2.568, 4.447, 0.0], [0.0, 0.0, 46.08]], "symbols": "Mg O O O Ta Mg O O O Mg Ta O O O Mg Mg O O O Ta Mg O O O Mg Ta O O O Mg Mg O O O Ta Mg O O O Mg Ta O O O Mg Mg Y Mg Y Mg Y Mg Y Mg Y Mg Y", "substrate_atoms": 45, "positions_from_the_learned_potential_A": [[-0.0, 2.96, 6.5], [4.19, 1.39, 6.89], [1.68, 0.12, 6.89], [1.84, 2.93, 6.89], [2.57, 4.44, 7.72], [2.57, 1.48, 8.25], [3.32, 3.15, 9.21], [0.75, 1.3, 9.2], [1.07, 4.44, 9.2], [-0.0, 2.96, 10.07], [-2.57, 4.45, 10.7], [1.6, 3.02, 11.52], [-0.85, 4.32, 11.52], [-0.75, 1.55, 11.52], [2.57, 1.48, 12.47], [0.0, 2.96, 12.92], [0.97, 1.42, 13.88], [3.42, 0.13, 13.88], [3.32, 2.9, 13.88], [0.0, 0.0, 14.69], [2.57, 1.48, 15.35], [-0.74, 1.29, 16.19], [1.82, 3.16, 16.19], [1.49, 0.0, 16.19], [0.0, 2.96, 17.02], [0.0, 0.0, 17.69], [-1.6, 3.02, 18.5], [0.85, 4.32, 18.5], [0.75, 1.55, 18.5], [2.57, 1.48, 19.45], [0.0, 2.96, 19.9], [4.17, 1.42, 20.86], [1.72, 0.13, 20.86], [1.82, 2.9, 20.86], [2.57, 4.45, 21.64], [2.57, 1.48, 22.32], [3.3, 3.16, 23.18], [0.75, 1.28, 23.17], [3.65, 0.01, 23.18], [-0.0, 2.97, 24.0], [-0.0, 0.0, 24.65], [1.58, 3.05, 25.49], [-0.86, 4.3, 25.49], [-0.72, 1.55, 25.49], [2.57, 1.49, 26.33], [2.56, 1.47, 39.58], [2.56, 4.44, 38.5], [-0.0, 2.95, 37.63], [2.56, 1.47, 36.45], [2.57, 4.44, 35.26], [-0.0, 2.96, 34.21], [2.57, 1.48, 33.1], [2.57, 4.44, 32.01], [0.0, 2.96, 30.78], [2.57, 1.48, 29.72], [-2.57, 4.45, 28.82], [0.0, 2.97, 27.31]], "relaxed_positions_A": [[-0.0, 2.96, 6.5], [4.19, 1.39, 6.89], [1.68, 0.12, 6.89], [1.84, 2.93, 6.89], [2.57, 4.44, 7.72], [2.57, 1.48, 8.25], [3.32, 3.15, 9.21], [0.75, 1.3, 9.2], [1.07, 4.44, 9.2], [-0.0, 2.96, 10.07], [-2.57, 4.45, 10.7], [1.6, 3.02, 11.52], [-0.85, 4.32, 11.52], [-0.75, 1.55, 11.52], [2.57, 1.48, 12.47], [0.0, 2.96, 12.92], [0.97, 1.42, 13.88], [3.42, 0.13, 13.88], [3.32, 2.9, 13.88], [0.0, 0.0, 14.69], [2.57, 1.48, 15.35], [-0.74, 1.29, 16.19], [1.82, 3.16, 16.19], [1.49, 0.0, 16.19], [0.0, 2.96, 17.02], [0.0, 0.0, 17.69], [-1.6, 3.02, 18.5], [0.85, 4.32, 18.5], [0.75, 1.55, 18.5], [2.57, 1.48, 19.45], [0.0, 2.96, 19.9], [4.17, 1.42, 20.86], [1.72, 0.13, 20.86], [1.82, 2.9, 20.86], [2.57, 4.45, 21.66], [2.57, 1.48, 22.33], [3.31, 3.16, 23.17], [0.75, 1.28, 23.17], [3.65, 0.0, 23.17], [0.0, 2.96, 24.02], [0.0, -0.0, 24.67], [1.58, 3.03, 25.47], [-0.85, 4.3, 25.48], [-0.73, 1.56, 25.48], [2.57, 1.48, 26.36], [2.56, 1.48, 39.6], [2.56, 4.45, 38.52], [-0.01, 2.97, 37.65], [2.56, 1.49, 36.47], [2.57, 4.45, 35.28], [-0.01, 2.97, 34.23], [2.56, 1.49, 33.12], [2.56, 4.45, 32.05], [0.0, 2.96, 30.83], [2.57, 1.48, 29.74], [-2.57, 4.45, 28.75], [0.0, 2.97, 27.32]], "largest_force_eV_per_A": 0.039}, "run_times": ["structure search with the learned potential PET-MAD and D3 (57 atoms): 114 s on 16 vCPUs (AMD EPYC).", "r²SCAN+rVV10 potentials and edges of a bulk crystal in our DFT code (30 atoms): 8 s on 16 vCPUs (AMD EPYC).", "HSE06 band edges of a bulk crystal in our DFT code (30 atoms): 26 s on 60 vCPUs (AMD EPYC).", "r²SCAN+rVV10 relaxation of a slab in our DFT code (57 atoms): 284 s on 16 vCPUs (AMD EPYC).", "r²SCAN+rVV10 single point of a slab in our DFT code, 4 runs (12 to 57 atoms): 10 to 112 s each on 16 vCPUs (AMD EPYC).", "r²SCAN+rVV10 relaxation of a slab in our DFT code, 3 runs (12 to 45 atoms): 28 to 61 s each on 16 vCPUs (AMD EPYC).", "r²SCAN+rVV10 relaxation of a slab in our DFT code (57 atoms): 1,301 s on 16 vCPUs (AMD EPYC).", "r²SCAN+rVV10 single point of a slab in our DFT code (57 atoms): 612 s on 16 vCPUs (AMD EPYC)."]}